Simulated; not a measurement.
{"series": "Pairs of Ga on a site of Mg with a defect on a site of Mg in rock-salt MgO, at the charge -1", "what_changes": "the partner", "about": "These values are gathered from the members' own records, and the series may have further members that aren't given here. A pair of members is compared in the methods that have both. The methods disagree on it if two put it in opposite orders, each by more than any stated margin, and it's otherwise too close to tell if one is within that margin. Signs are counted likewise. A percentage is null where the mean size is within the margin. Agreement between methods doesn't show that they're right.", "quantities": [{"quantity": "the relaxation volume with the Fermi level tied to the valence band's edge, in Å³", "methods_and_checks": ["Plane-wave PAW DFT, from supercells' stresses, with each method on its own lattice. Against measurements, and as a share of their mean size, HSE06 missed the volumes of 12 dopants in Si, Ge, GaAs and diamond by 20% on average, the pressure shifts of 16 levels in Si, Ge, GaAs and InP by 19%, and the traceless dipoles of 6 defects in Si and diamond by 26%, with every clear sign right. Most of those levels' shifts are largely the band's own. No other host was checked, and so no oxide or nitride."], "members": [{"member": "Sc on a site of Mg", "HSE06": 19.3, "DD-r²SCAN": 19.0, "r²SCAN": 18.8}, {"member": "Ti on a site of Mg", "HSE06": 16.4, "DD-r²SCAN": 16.2, "r²SCAN": 15.6}, {"member": "a vacancy of Mg", "HSE06": 0.6, "DD-r²SCAN": 0.4, "r²SCAN": 0.3, "HSEsol": 0.3}], "agreement": {"margin": 0.7, "all methods": {"on_each_member's_sign": {"agree": 2, "disagree": 0, "too_close_to_tell": 1}, "on_each_pair's_order": {"agree": 3, "disagree": 0}}, "DD-r²SCAN against HSE06": {"on_each_member's_sign": {"agree": 2, "disagree": 0, "too_close_to_tell": 1}, "on_each_pair's_order": {"agree": 3, "disagree": 0}, "mean_difference": -0.233, "mean_absolute_difference_as_percent_of_the_mean_size": 1.9, "mean_absolute_difference_in_changes_between_members_as_percent_of_their_mean_size": 0.5}, "r²SCAN against HSE06": {"on_each_member's_sign": {"agree": 2, "disagree": 0, "too_close_to_tell": 1}, "on_each_pair's_order": {"agree": 3, "disagree": 0}, "mean_difference": -0.533, "mean_absolute_difference_as_percent_of_the_mean_size": 4.4, "mean_absolute_difference_in_changes_between_members_as_percent_of_their_mean_size": 2.7}}}]}